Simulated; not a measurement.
{"material": "Amm2 BaTiO₃(010) on F-43m SiGe(110)", "family": "junctions of semiconductors and insulators", "design": {"substrate": "SiGe", "film": "BaTiO3 Amm2", "fit": 1}, "method": "One abrupt interface between two stoichiometric slabs in vacuum, at 0 K, with the film strained to the substrate. Indices are on the axes of each space group's standard setting. Each crystal was relaxed beforehand in r²SCAN+rVV10 in VASP. The learned potential PET-MAD ranked its faces and endings, and with D3 chose the arrangement, and but for magnetic metals and some other magnets set the film's thinning and inner displacements and each slab's far face, which DFT holds as they are. r²SCAN+rVV10 in our DFT code (PAW, 480 eV, dipole correction) relaxed up to 6 Å on each side of the interface, and the same atoms of each slab alone, for up to three pairs of endings. The values are those of the pair with the highest work of separation less the cost of its two cuts, which is the potential's less what the bare slabs gain in DFT. Band edges are those of the unstrained bulk crystals in HSE06, plus any spin–orbit shift from r²SCAN in VASP, lined up by the atoms' potentials in each slab's middle, and followed to the interface along any field there.", "check_against_measurements": {"summary": "The valence offsets were compared with published measurements on 103 pairs, whatever face was measured, and the conduction offsets on 40, many of them derived from measured gaps. They were 0.91 and 0.93 eV off (root mean square). Half of the valence offsets were within 0.38 eV, but 19 missed by over 1 eV, and the worst by 3.9 eV. Sorted afterwards, those with a face that is said to be made neutral by a partly filled plane, or with a warning of a field, did no better than predicting no change, and those with a gap of over 6 eV were about 1.2 eV off. The work and the dipole are unchecked. About a fifth of the library was added after this comparison: most of its magnets, ordered alloys and semimetals, every crystal of over 24 atoms, and those with Pr, Nd or a noble gas.", "properties": {"valence offset": {"bar": "missed, with a mean error in a change of 0.92 eV, against a bar of 0.35 and 1.76 for predicting no change", "least_change_taken_as_resolved": "0.95 eV"}, "conduction offset": {"bar": "missed, with a mean error in a change of 0.70 eV, against a bar of 0.35 and 1.42 for predicting no change", "least_change_taken_as_resolved": "0.95 eV"}}}, "known_limit": "Our DFT code often warns that a k-mesh, which is shifted off Γ, lacks the crystal's symmetry. For 107 bulk crystals with that warning, the HSE06 gaps were within 0.1 eV of VASP's. Its effect on the slabs is untested.", "warnings": ["Nothing tests how far the two crystals would react in time, or whether this interface could be grown. Other faces, endings or oxygen contents can give very different values."], "caution": "Some of these results are doubtful; see the notes after them.", "substrate": {"formula": "SiGe", "space_group": "F-43m", "lattice_lengths_A": [5.53, 5.53, 5.53], "face": "(110)", "cells_in_the_ending": 1, "outer_planes_before_relaxing": "SiGe, SiGe at 2.0 Å", "on_the_relaxed_bare_face": "each element's outermost atom lies at a depth of 0.0 Å for Ge and 0.8 Å for Si", "hse06_gap_eV": 1.01, "r2scan_rvv10_gap_without_spin_orbit_coupling_eV": 0.72, "spin_orbit_coupling_included": true, "bare_ionisation_energy_eV": 5.11, "bare_electron_affinity_eV": 4.1}, "film": {"formula": "BaTiO3", "space_group": "Amm2", "lattice_lengths_A": [3.972, 5.668, 5.683], "face": "(010)", "cells_in_the_ending": 1, "outer_planes_before_relaxing": "O, BaTiO at 1.4 Å, O₂ at 2.8 Å (the cut goes through a plane of O₂, and leaves it partly filled, with O)", "on_the_relaxed_bare_face": "each element's outermost atom lies at a depth of 0.0 Å for O, 1.1 Å for Ba and 1.3 Å for Ti", "note": "The lattice lengths are the unstrained crystal's, and the bare levels the strained film's.", "hse06_gap_eV": 3.52, "r2scan_rvv10_gap_without_spin_orbit_coupling_eV": 2.44, "spin_orbit_coupling_included": true, "bare_ionisation_energy_eV": 7.06, "bare_electron_affinity_eV": 3.54}, "fit": "1 cell of BaTiO₃(010) on 1 of SiGe(110), with [100] along [1-10], in 21.6 Å² and 61 atoms; the film is strained by −1.5% and −2.7% in the plane and +1.4% along its normal", "values": {"valence_offset_eV": -3.33, "conduction_offset_eV": -0.83, "work_of_separation_J_per_m2": 1.78, "shortest_distance_across_A": 1.7, "interface_dipole_eV": -1.39, "alignment": "staggered (type II), with the lower conduction edge in BaTiO₃ and the higher valence edge in SiGe"}, "standard_errors": {"valence_offset_eV": 0.2, "conduction_offset_eV": 0.2, "interface_dipole_eV": 0.2}, "definitions": {"valence_offset_eV": "The film's valence edge less the substrate's.", "conduction_offset_eV": "The film's conduction edge less the substrate's.", "work_of_separation_J_per_m2": "The energy to part the interface into two relaxed slabs, with the film still strained.", "shortest_distance_across_A": "The shortest distance between an atom of the substrate and one of the film.", "interface_dipole_eV": "How far joining raises the film's levels against the substrate's, from where a common vacuum level puts them.", "standard_errors": "Rough allowances for tied endings, a field in a slab, charge in r²SCAN's bands or a semimetal's gap on the k-mesh. They aren't statistical, and leave out the method's own error."}, "search": ["the learned potential PET-MAD, with D3's dispersion, relaxed 32 placings, and has a work of separation of 1.96 J/m² for this one", "SiGe ends, before relaxing and in one cell of its face, in SiGe, SiGe at 2.0 Å", "BaTiO₃ ends, before relaxing and in one cell of its face, in O, BaTiO at 1.4 Å, O₂ at 2.8 Å (the cut goes through a plane of O₂, and leaves it partly filled, with O)", "the far face of SiGe, away from the interface, is capped with hydrogen, which the count of atoms includes"], "other_endings": [], "bonding": "shortest distance across 1.70 Å (O–Si, the film's atom first); contacts within 1.17 times their covalent radii and 0.7 Å of both atoms' shortest: O–Si 4.6 per nm² at 1.70 Å, Ba–Ge 4.6 per nm² at 3.31 Å", "structure": {"cell_A": [[3.911, 0.0, 0.0], [0.0, 5.53, 0.0], [0.0, 0.0, 57.6]], "symbols": "Ge Si Ge Si Ge Si Ge Si Ge Si Ge Si Ge Si Ge Si Ge Si Ge Si Ge Si Ge Si H H O Ba Ti O O O Ba Ti O O O Ba Ti O O O Ba Ti O O O Ba Ti O O O Ba Ti O O O Ba Ti O O", "substrate_atoms": 26, "positions_from_the_learned_potential_A": [[1.96, 2.75, 8.02], [0.01, 1.4, 8.01], [0.01, 0.0, 9.94], [1.96, 4.15, 9.94], [1.96, 2.77, 11.9], [0.0, 1.38, 11.9], [0.0, 0.0, 13.85], [1.96, 4.15, 13.85], [1.96, 2.77, 15.81], [0.0, 1.38, 15.81], [0.0, 5.53, 17.76], [1.96, 4.15, 17.76], [1.96, 2.77, 19.72], [0.0, 1.38, 19.72], [0.0, 0.0, 21.67], [1.96, 4.15, 21.67], [1.96, 2.77, 23.63], [0.0, 1.38, 23.63], [3.91, 5.53, 25.57], [1.95, 4.13, 25.62], [1.95, 2.74, 27.58], [3.9, 1.35, 27.54], [3.91, 0.11, 29.54], [1.95, 4.24, 29.49], [1.96, 3.64, 6.77], [0.01, 0.52, 6.8], [1.97, 3.29, 50.83], [0.01, 1.92, 49.78], [1.97, 4.48, 49.55], [0.01, 4.85, 49.66], [1.97, 3.36, 48.15], [1.97, 0.65, 48.24], [0.01, 4.68, 46.73], [1.97, 1.82, 46.79], [0.01, 1.96, 46.78], [1.97, 0.6, 45.35], [1.97, 3.36, 45.32], [0.01, 1.88, 43.9], [1.97, 4.58, 43.9], [0.01, 4.72, 43.9], [1.97, 3.36, 42.48], [1.97, 0.6, 42.45], [0.01, 4.65, 41.03], [1.97, 1.81, 41.03], [0.01, 1.95, 41.02], [1.97, 0.6, 39.6], [1.97, 3.36, 39.57], [0.01, 1.88, 38.15], [1.97, 4.58, 38.15], [0.01, 4.72, 38.15], [1.97, 3.31, 36.71], [1.97, 0.55, 36.64], [0.01, 4.69, 35.33], [1.97, 1.87, 35.3], [0.01, 1.95, 35.25], [1.97, 0.64, 33.75], [1.97, 3.34, 33.83], [0.01, 2.0, 32.26], [1.97, 4.64, 32.59], [0.01, 4.78, 32.5], [1.96, 3.47, 31.0]], "relaxed_positions_A": [[1.96, 2.75, 8.02], [0.01, 1.4, 8.01], [0.01, 0.0, 9.94], [1.96, 4.15, 9.94], [1.96, 2.77, 11.9], [0.0, 1.38, 11.9], [0.0, 0.0, 13.85], [1.96, 4.15, 13.85], [1.96, 2.77, 15.81], [0.0, 1.38, 15.81], [0.0, 5.53, 17.76], [1.96, 4.15, 17.76], [1.96, 2.77, 19.72], [0.0, 1.38, 19.72], [0.0, 0.0, 21.67], [1.96, 4.15, 21.67], [1.96, 2.77, 23.63], [0.0, 1.38, 23.63], [3.91, 5.53, 25.57], [1.95, 4.14, 25.62], [1.95, 2.75, 27.57], [3.91, 1.36, 27.54], [3.91, 0.09, 29.52], [1.96, 4.24, 29.5], [1.96, 3.64, 6.77], [0.01, 0.52, 6.8], [1.97, 3.26, 50.84], [0.02, 1.89, 49.79], [1.97, 4.45, 49.56], [0.02, 4.82, 49.67], [1.97, 3.32, 48.16], [1.97, 0.62, 48.25], [0.01, 4.64, 46.74], [1.97, 1.79, 46.8], [0.01, 1.93, 46.79], [1.97, 0.56, 45.36], [1.97, 3.33, 45.33], [0.01, 1.85, 43.91], [1.97, 4.55, 43.91], [0.01, 4.69, 43.91], [1.97, 3.33, 42.49], [1.97, 0.57, 42.45], [0.01, 4.62, 41.03], [1.97, 1.78, 41.04], [0.01, 1.92, 41.03], [1.97, 0.56, 39.61], [1.97, 3.33, 39.58], [0.01, 1.85, 38.16], [1.97, 4.55, 38.16], [0.01, 4.69, 38.16], [1.97, 3.27, 36.72], [1.97, 0.52, 36.65], [0.01, 4.65, 35.33], [1.97, 1.84, 35.32], [0.01, 1.91, 35.25], [1.97, 0.61, 33.74], [1.97, 3.31, 33.84], [0.01, 1.95, 32.26], [1.97, 4.6, 32.6], [0.01, 4.72, 32.53], [1.96, 3.46, 31.0]], "largest_force_eV_per_A": 0.012}, "notes_on_the_results": {"warnings": ["Alone, the slab of SiGe has states deep in its gap, as a face that isn't fully reconstructed does. Its bare levels, the dipole and the work may therefore be far from a real surface's, and so may the line-up where the crystals hardly bond.", "The slab of BaTiO₃ carries a field, by which its levels are put 0.12 eV lower at the interface than in its middle. The values are less sure for that.", "In the slab of BaTiO₃, the elements' potentials have shifted from the bulk's by amounts that differ by 0.26 eV, and their mean places its edges.", "BaTiO₃'s bare levels, and so the dipole, are those of its partly filled plane, and may be far from a real surface's. So may the line-up, where the crystals hardly bond.", "In r²SCAN's narrower gaps the two crystals' bands overlap, so charge that passes between them may make the offsets too small."]}, "run_times": ["structure search with the learned potential PET-MAD and D3 (61 atoms): 157 s on 16 vCPUs (AMD EPYC).", "r²SCAN+rVV10 potentials and edges of a bulk crystal in our DFT code, 2 runs (2 to 5 atoms): 3 to 17 s each on 16 vCPUs (AMD EPYC, Intel Xeon).", "HSE06 band edges of a bulk crystal in our DFT code, 2 runs (2 to 5 atoms): 4 to 19 s each on 16 vCPUs (AMD EPYC, Intel Xeon).", "r²SCAN+rVV10 relaxation of a slab in our DFT code, 3 runs (26 to 61 atoms): 35 to 130 s each on 16 vCPUs (AMD EPYC).", "r²SCAN+rVV10 single point of a slab in our DFT code, 3 runs (26 to 61 atoms): 20 to 62 s each on 16 vCPUs (AMD EPYC, Intel Xeon)."]}